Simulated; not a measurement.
{"material": "F-43m InAs(110) on P-4m2 Si₃Ge(112) [diamond structure (110)]", "family": "junctions of semiconductors and insulators", "design": {"substrate": "Si3Ge", "film": "InAs", "fit": 1}, "method": "One abrupt interface between two stoichiometric slabs in vacuum, at 0 K, with the film strained to the substrate. Indices are on the axes of each space group's standard setting. Each crystal was relaxed beforehand in r²SCAN+rVV10 in VASP. The learned potential PET-MAD ranked its faces and endings, and with D3 chose the arrangement, and but for magnetic metals and some other magnets set the film's thinning and inner displacements and each slab's far face, which DFT holds as they are. r²SCAN+rVV10 in our DFT code (PAW, 480 eV, dipole correction) relaxed up to 6 Å on each side of the interface, and the same atoms of each slab alone, for up to three pairs of endings. The values are those of the pair with the highest work of separation less the cost of its two cuts, which is the potential's less what the bare slabs gain in DFT. Band edges are those of the unstrained bulk crystals in HSE06, plus any spin–orbit shift from r²SCAN in VASP, lined up by the atoms' potentials in each slab's middle, and followed to the interface along any field there.", "check_against_measurements": {"summary": "The valence offsets were compared with published measurements on 103 pairs, whatever face was measured, and the conduction offsets on 40, many of them derived from measured gaps. They were 0.91 and 0.93 eV off (root mean square). Half of the valence offsets were within 0.38 eV, but 19 missed by over 1 eV, and the worst by 3.9 eV. Sorted afterwards, those with a face that is said to be made neutral by a partly filled plane, or with a warning of a field, did no better than predicting no change, and those with a gap of over 6 eV were about 1.2 eV off. The work and the dipole are unchecked. About a fifth of the library was added after this comparison: most of its magnets, ordered alloys and semimetals, every crystal of over 24 atoms, and those with Pr, Nd or a noble gas.", "properties": {"valence offset": {"bar": "missed, with a mean error in a change of 0.92 eV, against a bar of 0.35 and 1.76 for predicting no change", "least_change_taken_as_resolved": "0.95 eV"}, "conduction offset": {"bar": "missed, with a mean error in a change of 0.70 eV, against a bar of 0.35 and 1.42 for predicting no change", "least_change_taken_as_resolved": "0.95 eV"}}}, "known_limit": "Our DFT code often warns that a k-mesh, which is shifted off Γ, lacks the crystal's symmetry. For 107 bulk crystals with that warning, the HSE06 gaps were within 0.1 eV of VASP's. Its effect on the slabs is untested.", "warnings": ["Si₃Ge is a small ordered cell, which stands for a crystal whose mixed atoms are usually disordered. Its gap and band edges may differ from a random one's by a few tenths of an eV.", "Nothing tests how far the two crystals would react in time, or whether this interface could be grown. Other faces, endings or oxygen contents can give very different values."], "caution": "Some of these results are doubtful; see the notes after them.", "substrate": {"formula": "Si3Ge", "space_group": "P-4m2", "lattice_lengths_A": [3.868, 3.868, 5.496], "face": "(112)", "cells_in_the_ending": 1, "outer_planes_before_relaxing": "Si₃Ge, Si₃Ge at 2.0 Å", "on_the_relaxed_bare_face": "each element's outermost atom lies at a depth of 0.0 Å for Ge and 0.3 Å for Si", "hse06_gap_eV": 0.82, "r2scan_rvv10_gap_without_spin_orbit_coupling_eV": 0.47, "spin_orbit_coupling_included": true, "bare_ionisation_energy_eV": 5.23, "bare_electron_affinity_eV": 4.41}, "film": {"formula": "InAs", "space_group": "F-43m", "lattice_lengths_A": [6.088, 6.088, 6.088], "face": "(110)", "cells_in_the_ending": 1, "outer_planes_before_relaxing": "InAs, InAs at 2.2 Å", "on_the_relaxed_bare_face": "each element's outermost atom lies at a depth of 0.0 Å for As and 0.7 Å for In", "note": "The lattice lengths are the unstrained crystal's, and the bare levels the strained film's.", "hse06_gap_eV": 0.29, "r2scan_rvv10_gap_without_spin_orbit_coupling_eV": 0.12, "spin_orbit_coupling_included": true, "bare_ionisation_energy_eV": 5.22, "bare_electron_affinity_eV": 4.93}, "fit": "3 cells of InAs(110) on 2 of Si₃Ge(112), with [1-1-2] along [11-1], in 84.8 Å² and 170 atoms; the film is strained by +4.0% and +3.8% in the plane and −2.5% along its normal", "values": {"valence_offset_eV": -0.54, "conduction_offset_eV": -1.07, "work_of_separation_J_per_m2": 1.54, "shortest_distance_across_A": 2.36, "interface_dipole_eV": -0.55, "alignment": "a broken gap (type III), with the lower conduction edge in InAs and the higher valence edge in Si₃Ge"}, "standard_errors": {"valence_offset_eV": 0.2, "conduction_offset_eV": 0.2, "interface_dipole_eV": 0.2}, "definitions": {"valence_offset_eV": "The film's valence edge less the substrate's.", "conduction_offset_eV": "The film's conduction edge less the substrate's.", "work_of_separation_J_per_m2": "The energy to part the interface into two relaxed slabs, with the film still strained.", "shortest_distance_across_A": "The shortest distance between an atom of the substrate and one of the film.", "interface_dipole_eV": "How far joining raises the film's levels against the substrate's, from where a common vacuum level puts them.", "standard_errors": "Rough allowances for tied endings, a field in a slab, charge in r²SCAN's bands or a semimetal's gap on the k-mesh. They aren't statistical, and leave out the method's own error."}, "search": ["the learned potential PET-MAD, with D3's dispersion, relaxed 32 placings, and has a work of separation of 1.54 J/m² for this one", "Si₃Ge ends, before relaxing and in one cell of its face, in Si₃Ge, Si₃Ge at 2.0 Å", "InAs ends, before relaxing and in one cell of its face, in InAs, InAs at 2.2 Å", "Si₃Ge's indices are on its ordered cell's axes, and its (112) is the (110) face of its parent diamond structure", "the far face of Si₃Ge, away from the interface, is capped with hydrogen, which the count of atoms includes"], "other_endings": [], "bonding": "shortest distance across 2.36 Å (As–Si, the film's atom first); contacts within 1.17 times their covalent radii and 0.7 Å of both atoms' shortest: As–Si 3.5 per nm² at 2.36–2.44 Å, In–Si 3.5 per nm² at 2.53–2.68 Å, In–Ge 1.2 per nm² at 2.62 Å, As–Ge 1.2 per nm² at 2.64 Å", "structure": {"cell_A": [[0.0, 7.754, 0.0], [-10.941, 0.0, 0.0], [0.0, 0.0, 60.48]], "symbols": "Si Ge Si Si Si Ge Si Si Si Ge Si Si Si Ge Si Si Si Ge Si Si Si Ge Si Si Si Ge Si Si Si Ge Si Si Si Ge Si Si Si Ge Si Si Si Ge Si Si Si Ge Si Si H H H H Si Ge Si Si Si Ge Si Si Si Ge Si Si Si Ge Si Si Si Ge Si Si Si Ge Si Si Si Ge Si Si Si Ge Si Si Si Ge Si Si Si Ge Si Si Si Ge Si Si Si Ge Si Si H H H H In As In As In As In As In As In As In As In As In As In As In As In As In As In As In As In As In As In As In As In As In As In As In As In As In As In As In As In As In As In As In As In As In As", "substrate_atoms": 104, "positions_from_the_learned_potential_A": [[-4.06, 3.8, 8.57], [-2.75, 5.78, 8.59], [-2.75, 1.87, 8.61], [-4.12, 7.72, 8.61], [-1.36, 1.85, 10.5], [-5.46, 3.82, 10.5], [-5.47, 7.69, 10.52], [-1.37, 5.77, 10.53], [-4.1, 7.66, 12.43], [-2.74, 1.87, 12.45], [-2.73, 5.75, 12.45], [-4.1, 3.84, 12.47], [-1.37, 5.72, 14.36], [-5.47, 7.68, 14.38], [-5.47, 3.8, 14.38], [-1.37, 1.89, 14.4], [-4.1, 3.79, 16.3], [-2.74, 5.75, 16.32], [-2.74, 1.88, 16.32], [-4.1, 7.71, 16.34], [-1.37, 1.86, 18.24], [-5.47, 3.82, 18.26], [-5.47, 7.7, 18.26], [-1.37, 5.78, 18.28], [-4.1, 7.69, 20.18], [-2.74, 1.89, 20.2], [-2.74, 5.77, 20.2], [-4.1, 3.85, 20.22], [-1.37, 5.76, 22.12], [-5.47, 7.72, 22.14], [-5.47, 3.84, 22.14], [-1.37, 1.92, 22.16], [-4.1, 3.83, 24.06], [-2.74, 5.79, 24.08], [-2.74, 1.91, 24.08], [-4.1, 7.75, 24.1], [-1.31, 1.88, 25.94], [-5.53, 3.87, 25.98], [-5.54, 7.74, 25.97], [-1.3, 5.77, 26.0], [-4.04, 7.67, 27.75], [-2.8, 1.93, 27.76], [-2.74, 5.77, 27.82], [-4.14, 3.86, 27.89], [-1.57, 6.06, 29.84], [-5.11, 7.38, 29.83], [-5.3, 3.63, 29.92], [-1.62, 2.14, 29.75], [-4.94, 3.8, 7.37], [-1.85, 5.8, 7.35], [-1.89, 1.84, 7.38], [-4.99, 7.72, 7.39], [-9.53, 3.8, 8.57], [-8.22, 5.78, 8.59], [-8.22, 1.87, 8.61], [-9.59, 7.72, 8.61], [-6.83, 1.85, 10.5], [-10.94, 3.82, 10.5], [-0.0, 7.69, 10.52], [-6.84, 5.77, 10.53], [-9.57, 7.66, 12.43], [-8.21, 1.87, 12.45], [-8.2, 5.75, 12.45], [-9.57, 3.84, 12.47], [-6.84, 5.72, 14.36], [0.0, 7.68, 14.38], [0.0, 3.8, 14.38], [-6.84, 1.89, 14.4], [-9.57, 3.79, 16.3], [-8.21, 5.75, 16.32], [-8.21, 1.88, 16.32], [-9.57, 7.71, 16.34], [-6.84, 1.86, 18.24], [0.0, 3.82, 18.26], [0.0, 7.7, 18.26], [-6.84, 5.78, 18.28], [-9.57, 7.69, 20.18], [-8.21, 1.89, 20.2], [-8.21, 5.77, 20.2], [-9.57, 3.85, 20.22], [-6.84, 5.76, 22.12], [0.0, 7.72, 22.14], [0.0, 3.84, 22.14], [-6.84, 1.92, 22.16], [-9.57, 3.83, 24.06], [-8.21, 5.79, 24.08], [-8.21, 1.91, 24.08], [-9.57, 7.75, 24.1], [-6.89, 1.91, 26.04], [-10.85, 3.81, 26.09], [-10.9, 7.71, 26.03], [-6.9, 5.83, 26.05], [-9.61, 7.73, 28.02], [-8.15, 1.86, 28.13], [-8.2, 5.8, 28.03], [-9.56, 3.88, 28.17], [-6.66, 5.54, 29.8], [-0.16, 0.21, 29.89], [-0.28, 4.05, 29.9], [-6.53, 1.63, 29.99], [-10.41, 3.8, 7.37], [-7.32, 5.8, 7.35], [-7.36, 1.84, 7.38], [-10.46, 7.72, 7.39], [-9.88, 1.54, 52.42], [-0.04, 3.86, 53.13], [-10.12, 5.06, 50.92], [-7.43, 5.0, 50.83], [-10.12, 1.2, 48.71], [-0.11, 3.75, 48.76], [-10.13, 5.06, 46.64], [-7.42, 5.02, 46.64], [-10.13, 1.19, 44.54], [-0.13, 3.73, 44.55], [-10.13, 5.06, 42.45], [-0.13, 7.6, 42.45], [-10.13, 1.19, 40.35], [-0.13, 3.73, 40.35], [-10.13, 5.06, 38.25], [-7.42, 5.02, 38.25], [-10.14, 1.21, 36.22], [-0.18, 3.7, 36.19], [-10.14, 5.07, 34.18], [-7.45, 4.97, 34.29], [-10.2, 1.2, 32.15], [-0.24, 3.66, 32.23], [-2.59, 4.13, 52.42], [-3.69, 6.44, 53.13], [-2.83, 7.65, 50.92], [-0.14, 7.59, 50.83], [-2.82, 3.78, 48.71], [-3.76, 6.34, 48.76], [-2.84, 7.65, 46.64], [-0.13, 7.6, 46.64], [-2.84, 3.77, 44.54], [-3.78, 6.31, 44.55], [-2.84, 7.65, 42.45], [-3.78, 2.43, 42.45], [-2.84, 3.77, 40.35], [-3.78, 6.31, 40.35], [-2.84, 7.65, 38.25], [-0.13, 7.6, 38.25], [-2.86, 3.76, 36.13], [-3.74, 6.33, 36.04], [-2.79, 7.62, 33.88], [-0.13, 7.56, 34.17], [-3.21, 3.34, 31.62], [-3.34, 6.34, 31.48], [-6.23, 6.71, 52.42], [-7.33, 1.27, 53.13], [-6.48, 2.48, 50.92], [-3.78, 2.42, 50.83], [-6.47, 6.37, 48.71], [-7.4, 1.17, 48.76], [-6.48, 2.48, 46.64], [-3.78, 2.43, 46.64], [-6.48, 6.36, 44.54], [-7.42, 1.14, 44.55], [-6.48, 2.48, 42.45], [-7.42, 5.02, 42.45], [-6.48, 6.36, 40.35], [-7.42, 1.14, 40.35], [-6.48, 2.48, 38.25], [-3.78, 2.43, 38.25], [-6.41, 6.42, 36.26], [-7.45, 1.14, 36.17], [-6.43, 2.47, 34.16], [-3.79, 2.38, 34.0], [-7.31, 6.31, 32.13], [-7.54, 1.2, 32.1]], "relaxed_positions_A": [[-4.06, 3.8, 8.57], [-2.75, 5.78, 8.59], [-2.75, 1.87, 8.61], [-4.12, 7.72, 8.61], [-1.36, 1.85, 10.5], [-5.46, 3.82, 10.5], [-5.47, 7.69, 10.52], [-1.37, 5.77, 10.53], [-4.1, 7.66, 12.43], [-2.74, 1.87, 12.45], [-2.73, 5.75, 12.45], [-4.1, 3.84, 12.47], [-1.37, 5.72, 14.36], [-5.47, 7.68, 14.38], [-5.47, 3.8, 14.38], [-1.37, 1.89, 14.4], [-4.1, 3.79, 16.3], [-2.74, 5.75, 16.32], [-2.74, 1.88, 16.32], [-4.1, 7.71, 16.34], [-1.37, 1.86, 18.24], [-5.47, 3.82, 18.26], [-5.47, 7.7, 18.26], [-1.37, 5.78, 18.28], [-4.1, 7.69, 20.18], [-2.74, 1.89, 20.2], [-2.74, 5.77, 20.2], [-4.1, 3.85, 20.22], [-1.37, 5.76, 22.12], [-5.47, 7.72, 22.14], [-5.47, 3.84, 22.14], [-1.37, 1.92, 22.16], [-4.1, 3.83, 24.06], [-2.74, 5.79, 24.08], [-2.74, 1.91, 24.08], [-4.1, 7.75, 24.1], [-1.32, 1.88, 25.95], [-5.53, 3.88, 25.98], [-5.54, 7.74, 25.98], [-1.3, 5.76, 26.01], [-4.04, 7.68, 27.75], [-2.79, 1.93, 27.77], [-2.73, 5.77, 27.85], [-4.15, 3.86, 27.9], [-1.57, 6.07, 29.88], [-5.11, 7.4, 29.83], [-5.34, 3.65, 29.94], [-1.63, 2.12, 29.78], [-4.94, 3.8, 7.37], [-1.85, 5.8, 7.35], [-1.89, 1.84, 7.38], [-4.99, 7.72, 7.39], [-9.53, 3.8, 8.57], [-8.22, 5.78, 8.59], [-8.22, 1.87, 8.61], [-9.59, 7.72, 8.61], [-6.83, 1.85, 10.5], [-10.94, 3.82, 10.5], [-0.0, 7.69, 10.52], [-6.84, 5.77, 10.53], [-9.57, 7.66, 12.43], [-8.21, 1.87, 12.45], [-8.2, 5.75, 12.45], [-9.57, 3.84, 12.47], [-6.84, 5.72, 14.36], [0.0, 7.68, 14.38], [0.0, 3.8, 14.38], [-6.84, 1.89, 14.4], [-9.57, 3.79, 16.3], [-8.21, 5.75, 16.32], [-8.21, 1.88, 16.32], [-9.57, 7.71, 16.34], [-6.84, 1.86, 18.24], [0.0, 3.82, 18.26], [0.0, 7.7, 18.26], [-6.84, 5.78, 18.28], [-9.57, 7.69, 20.18], [-8.21, 1.89, 20.2], [-8.21, 5.77, 20.2], [-9.57, 3.85, 20.22], [-6.84, 5.76, 22.12], [0.0, 7.72, 22.14], [0.0, 3.84, 22.14], [-6.84, 1.92, 22.16], [-9.57, 3.83, 24.06], [-8.21, 5.79, 24.08], [-8.21, 1.91, 24.08], [-9.57, 7.75, 24.1], [-6.89, 1.92, 26.05], [-10.85, 3.81, 26.09], [-10.91, 7.71, 26.03], [-6.9, 5.82, 26.05], [-9.63, 7.73, 28.03], [-8.16, 1.86, 28.12], [-8.23, 5.81, 28.02], [-9.57, 3.88, 28.18], [-6.68, 5.58, 29.8], [-0.15, 0.21, 29.93], [-0.28, 4.05, 29.93], [-6.55, 1.65, 29.99], [-10.41, 3.8, 7.37], [-7.32, 5.8, 7.35], [-7.36, 1.84, 7.38], [-10.46, 7.72, 7.39], [-9.83, 1.54, 52.44], [0.01, 3.86, 53.15], [-10.08, 5.06, 50.93], [-7.38, 5.0, 50.85], [-10.07, 1.2, 48.73], [-0.06, 3.75, 48.78], [-10.08, 5.06, 46.66], [-7.38, 5.02, 46.66], [-10.08, 1.19, 44.56], [-0.08, 3.73, 44.56], [-10.08, 5.06, 42.47], [-0.08, 7.6, 42.47], [-10.08, 1.19, 40.37], [-0.08, 3.73, 40.37], [-10.08, 5.06, 38.27], [-7.38, 5.02, 38.27], [-10.11, 1.21, 36.21], [-0.12, 3.72, 36.21], [-10.06, 5.05, 34.16], [-7.38, 4.98, 34.3], [-10.18, 1.21, 32.17], [-0.24, 3.66, 32.27], [-2.54, 4.13, 52.44], [-3.64, 6.44, 53.15], [-2.78, 7.65, 50.93], [-0.09, 7.59, 50.85], [-2.78, 3.78, 48.73], [-3.71, 6.34, 48.78], [-2.79, 7.65, 46.66], [-0.08, 7.6, 46.66], [-2.79, 3.77, 44.56], [-3.73, 6.31, 44.56], [-2.79, 7.65, 42.47], [-3.73, 2.43, 42.47], [-2.79, 3.77, 40.37], [-3.73, 6.31, 40.37], [-2.79, 7.65, 38.27], [-0.08, 7.6, 38.27], [-2.81, 3.78, 36.13], [-3.68, 6.35, 36.06], [-2.75, 7.62, 33.84], [-0.09, 7.55, 34.2], [-3.27, 3.27, 31.56], [-3.38, 6.32, 31.5], [-6.19, 6.71, 52.44], [-7.29, 1.27, 53.15], [-6.43, 2.48, 50.93], [-3.74, 2.42, 50.85], [-6.43, 6.37, 48.73], [-7.36, 1.17, 48.78], [-6.44, 2.48, 46.66], [-3.73, 2.43, 46.66], [-6.44, 6.36, 44.56], [-7.38, 1.14, 44.56], [-6.44, 2.48, 42.47], [-7.38, 5.02, 42.47], [-6.44, 6.36, 40.37], [-7.38, 1.14, 40.37], [-6.44, 2.48, 38.27], [-3.73, 2.43, 38.27], [-6.36, 6.43, 36.26], [-7.41, 1.15, 36.19], [-6.37, 2.48, 34.15], [-3.73, 2.39, 34.02], [-7.35, 6.33, 32.12], [-7.53, 1.24, 32.12]], "largest_force_eV_per_A": 0.019}, "notes_on_the_results": {"warnings": ["Alone, the slab of Si₃Ge has states deep in its gap, as a face that isn't fully reconstructed does. Its bare levels, the dipole and the work may therefore be far from a real surface's, and so may the line-up where the crystals hardly bond.", "r²SCAN all but closes InAs's gap, so its edges are less sure.", "In r²SCAN's narrower gaps the two crystals' bands overlap, so charge that passes between them may make the offsets too small."]}, "run_times": ["structure search with the learned potential PET-MAD and D3 (170 atoms): 431 s on 16 vCPUs (AMD EPYC).", "r²SCAN+rVV10 potentials and edges of a bulk crystal in our DFT code, 2 runs (2 to 4 atoms): 4 s each on 16 vCPUs (AMD EPYC).", "HSE06 band edges of a bulk crystal in our DFT code, 2 runs (2 to 4 atoms): 6 to 7 s each on 16 vCPUs (AMD EPYC).", "r²SCAN+rVV10 relaxation of a slab in our DFT code, 3 runs (66 to 170 atoms): 78 to 269 s each on 16 vCPUs (AMD EPYC).", "r²SCAN+rVV10 single point of a slab in our DFT code, 3 runs (66 to 170 atoms): 52 to 188 s each on 16 vCPUs (AMD EPYC)."]}